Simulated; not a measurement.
{"property": "local vibrational modes of a defect", "host": "α-quartz SiO₂", "formula": "SiO2", "defect": "Al on a site of Si paired with S on a site of O", "symbol": "Al_Si–S_O", "charge": "0", "space_group_of_the_host": "P3_221", "series": ["Local modes of Al on a site of Si paired with another defect, in α-quartz SiO₂", "Local modes of Al_Si–S_O in α-quartz SiO₂, by charge", "Local modes of Al_Si–S_O(0) across hosts"], "method": "Every value is calculated by DFT, and not measured, in the plane-wave PAW program VASP 6.6.1, and is in the meta-GGA r²SCAN unless it's under another method's name. The cell has 72 sites, on the lattice of r²SCAN in our DFT code, with one mean-value k-point, a cutoff of 500 eV and the PAW files Al, O_GW_new, S_GW and Si. Each run began with a rough one in PBEsol. The form and spin that it starts from were the lowest at this charge in HSE06, in a search of many sites, shapes and spins in our DFT code, on an earlier build, in which this charge is stable for some Fermi levels. That leaves out states whose carrier spreads into the host's bands. Such a search misses a lower form in about 4% of cases. r²SCAN relaxed that start, and moved the light atom (Al#1) by ±0.02 Å along three axes. The other force constants began as the perfect supercell's in r²SCAN, with guessed springs for new bonds. Those that a local mode needs were then calculated, by further moves along it, until at least 95% of it lay along calculated moves. That analysis is by our own code. To compare methods, the screened hybrid HSE06 and the GGAs PBEsol and RPBE were each set to relax the defect in that cell, and to move one light atom there along its stiffest axis. All keep that one lattice. Each method's own would change its values. There is no dispersion term, spin–orbit coupling, temperature or zero-point expansion of the lattice.", "lab_check": "For modes of heavier atoms, r²SCAN passed a check against 45 measured lines in semiconductors, with none in an oxide. It found no mode for one. Its harmonic values of the rest were 2.0% off on average and 9% at worst, and its changes between defects in one host were 8% off, with the right sign in 269 of the 270 that were over 3%. HSE06 was about 2% off, and PBEsol and RPBE 3 to 4% too low. Over both H and heavier atoms, 45 isotope shifts were 4.6% off. Most of the measured lines were read in abstracts, reviews and tables, and no mode in a gap of the host's bands was among them.", "known_error": "In 95 defects in oxides, nitrides and other crystals with wide gaps, a cell of about twice this size changed local modes by 0.5% on average and 2.6% at most, but for one that relaxed otherwise. A 2×2×2 k-mesh changed those of about 120 defects by 0.2% on average and 3% at most. Harder PAW files at 950 eV changed 115 defects' modes by 0.5% on average and 7% at most. Moving every atom changed three defects' by at most 0.2%. A mode near a band's edge can count as local in one cell and not in another, and one can be missed if it's weakly localised, above all in a gap, or if it lies mostly on a displaced neighbour. Under 1,000 cm⁻¹ HSE06's values, which come from its forces, are now and then rough. ", "definitions": "A local mode here lies outside the perfect crystal's phonon bands (over 1% above their top, or in a gap and 2.5% clear of them), and has at least 30% of its kinetic energy on the light atoms and their neighbours. The defect's other atoms may have modes of their own, which are given apart, and only where they were calculated and lie over 2% above the bands. The point group is that of the atoms within about 3 Å of the defect, to 0.05 Å. Modes that it makes degenerate are given as one, at their mean, since the cell's shape and its k-points can split them, and can lower the point group too. Wavenumbers are harmonic unless they're called anharmonic, and are for each element's commonest isotope. Whether a mode shows in infrared absorption or Raman scattering isn't calculated. A light atom's force constants and own wavenumbers are with every other atom held, along its three principal axes, and aren't lines of a spectrum. Its quartiles are those of the wavenumbers among which its kinetic energy along that axis is shared once all atoms move. Inside the host's bands these are rough, since they rest mostly on the perfect crystal's force constants, and are no sharp lines. A small v is a vacancy.", "structure_in_r²SCAN": {"shape": "One S lies 0.58 Å from a 2-fold site of O, with 1 Si at 2.12 Å and 1 Al at 2.30 Å. One Al lies 0.47 Å from a 4-fold site of Si, with 3 O at 1.69 to 1.72 Å and 1 S at 2.30 Å. Those two atoms are 2.30 Å apart.", "point_group": "C1", "atoms_Å": {"Al#1": "0.000 0.000 0.000", "O#2": "1.643 -0.042 0.408", "O#3": "-0.591 1.304 -0.930", "O#4": "-0.999 -0.757 1.171", "S#5": "-0.531 -1.600 -1.570"}, "largest_force_left_eV/Å": 0.007}, "electrons_in_r²SCAN": {"net_spin_μB": 1, "moments_in_the_atoms'_spheres_μB": {"O#4": 0.05, "S#5": 0.51}, "least_gap_within_one_spin_at_the_k_point_eV": 1.35, "energies_of_other_net_spins_above_it_unrelaxed_eV": {"3 μB": 6.8}}, "top_of_the_host's_phonon_bands_in_r²SCAN": "1226 cm⁻¹, from the force constants of a perfect cell of 144 sites. Those lack the long-range field of the longest longitudinal optical waves, which may lie higher, or in a gap. Without that field a gap among the optical bands can also close, and a mode in it then isn't listed.", "local_modes": "In r²SCAN none was found about Al#1, whose motion is shared among the host's own modes, or only weakly localised.", "light_atoms_in_r²SCAN": [{"atom": "Al#1", "neighbours_Å": {"O#2": 1.693, "O#3": 1.707, "O#4": 1.716, "S#5": 2.304}, "principal_axes": [{"axis": "-0.86 0.31 -0.42", "force_constant_eV/Å²": 40.7, "own_wavenumber_cm⁻¹": 641, "quartiles_cm⁻¹": [300, 610, 770]}, {"axis": "0.51 0.62 -0.59", "force_constant_eV/Å²": 33.5, "own_wavenumber_cm⁻¹": 581, "quartiles_cm⁻¹": [190, 530, 720]}, {"axis": "-0.08 0.72 0.69", "force_constant_eV/Å²": 10.5, "own_wavenumber_cm⁻¹": 325, "quartiles_cm⁻¹": [170, 310, 370]}]}], "own_wavenumber_of_Al#1_along_its_stiffest_axis": {"by_method_cm⁻¹": {"r²SCAN": 641, "HSE06": 643, "PBEsol": 621, "RPBE": 617}, "methods'_range_as_%_of_their_mean": 4.2}, "bonds_by_method_Å": {"mean from Al#1 to O#2, O#3 and O#4": {"r²SCAN": 1.705, "HSE06": 1.7, "PBEsol": 1.715, "RPBE": 1.72}}, "host_crystal": {"primitive_cell_Å": ["4.9192 0.0000 0.0000", "-2.4596 4.2602 0.0000", "0.0000 0.0000 5.4160"], "supercell_matrices": {"72 sites": [[-1, -2, -1], [1, 2, -1], [2, 0, -1]]}}, "run_times": ["r²SCAN relaxation, force constants and local modes, in VASP, in the small cell (72 atoms): 3,251 s on 16 vCPUs (AMD EPYC).", "HSE06 relaxation and displacements, in VASP, in the small cell (72 atoms): 3,753 s on 32 vCPUs (AMD EPYC).", "PBEsol relaxation and displacements, in VASP, in the small cell (72 atoms): 472 s on 16 vCPUs (AMD EPYC).", "RPBE relaxation and displacements, in VASP, in the small cell (72 atoms): 596 s on 16 vCPUs (AMD EPYC).", "r²SCAN single point at another spin, in VASP, in the small cell (72 atoms): 242 s on 16 vCPUs (AMD EPYC)."]}